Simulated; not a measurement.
{"series": "Adsorption of HCl on hydroxylated (0001) faces of semiconductors, beyond DFT", "what_changes": "the compound", "about": "These values are gathered from the members' own records, and the series may have further members that aren't given here. A pair of members is compared in the methods that have both. The methods disagree on it if two put it in opposite orders, each by more than any stated margin, and it's otherwise too close to tell if one is within that margin. Signs are counted likewise. A percentage is null where the mean size is within the margin. Agreement between methods doesn't show that they're right.", "quantities": [{"quantity": "adsorption energy, in eV", "methods_and_checks": ["Plane-wave PAW DFT, with one adsorbate in a periodic slab's cell. A learned potential proposed the poses, r²SCAN+rVV10 relaxed the best, and the other functionals took its lowest structure, which they relaxed again on metals and left as it was elsewhere, so another form may be lower in them. Each value is for the lowest structure found in which the adsorbate stays whole, counted from the clean slab and the free adsorbate, and is negative for binding. A member that reacted in every start, or in effect in its lowest structure, is missing. Reactions weren't searched for and no barrier was calculated, so a member with no remark on a lower product may be only metastable too. Members can also differ in their cell, as each one's coverage shows, and unlike surfaces in their slab's thickness and in how fully they're ended. The methods beyond DFT are single points on r²SCAN+rVV10's structures. The RPA takes the whole slab and PBEsol's orbitals, and rSE adds renormalised single excitations. A CCSD(T)-corrected value is RPA+rSE's on the slab, or failing that r²SCAN+rVV10's, plus CCSD(T)'s difference from it on a capped cluster."], "members": [{"member": "4H-SiC(0001), with one OH on each top Si atom", "note": "1.0 per nm²; hydrogen-bonded; in r²SCAN+rVV10 its class is unchecked against measurements; in CCSD(T) its class is unchecked against measurements", "CCSD(T)-corrected": -0.26, "RPA+rSE": -0.26, "RPA": -0.19, "r²SCAN+rVV10": -0.34, "rev-vdW-DF2": -0.29, "RPBE-D3": -0.29, "HSE06-D3": -0.33, "ωB97M-V": -0.29}, {"member": "GaN(0001), with OH on three in four of the top Ga atoms and H₂O on the rest", "note": "1.0 per nm²; hydrogen-bonded; counted from a metastable form of the clean slab; the search also met a lower product of a reaction, at -0.98 eV in r²SCAN+rVV10; in r²SCAN+rVV10 its class is unchecked against measurements; in RPA+rSE its class is unchecked against measurements", "RPA+rSE": -0.32, "RPA": -0.21, "r²SCAN+rVV10": -0.47, "rev-vdW-DF2": -0.42, "RPBE-D3": -0.37, "HSE06-D3": -0.47, "ωB97M-V": -0.32}], "agreement": {"margin": 0.05, "all methods": {"on_each_member's_sign": {"agree": 2, "disagree": 0}, "on_each_pair's_order": {"agree": 0, "disagree": 0, "too_close_to_tell": 1}}, "RPA against RPA+rSE": {"on_each_member's_sign": {"agree": 2, "disagree": 0}, "on_each_pair's_order": {"agree": 0, "disagree": 0, "too_close_to_tell": 1}, "mean_difference": 0.09, "mean_absolute_difference_as_percent_of_the_mean_size": 31.0, "mean_absolute_difference_in_changes_between_members_as_percent_of_their_mean_size": 66.7}, "r²SCAN+rVV10 against RPA+rSE": {"on_each_member's_sign": {"agree": 2, "disagree": 0}, "on_each_pair's_order": {"agree": 1, "disagree": 0}, "mean_difference": -0.115, "mean_absolute_difference_as_percent_of_the_mean_size": 39.7, "mean_absolute_difference_in_changes_between_members_as_percent_of_their_mean_size": 116.7}, "rev-vdW-DF2 against RPA+rSE": {"on_each_member's_sign": {"agree": 2, "disagree": 0}, "on_each_pair's_order": {"agree": 1, "disagree": 0}, "mean_difference": -0.065, "mean_absolute_difference_as_percent_of_the_mean_size": 22.4, "mean_absolute_difference_in_changes_between_members_as_percent_of_their_mean_size": 116.7}, "RPBE-D3 against RPA+rSE": {"on_each_member's_sign": {"agree": 2, "disagree": 0}, "on_each_pair's_order": {"agree": 1, "disagree": 0}, "mean_difference": -0.04, "mean_absolute_difference_as_percent_of_the_mean_size": 13.8, "mean_absolute_difference_in_changes_between_members_as_percent_of_their_mean_size": 33.3}, "HSE06-D3 against RPA+rSE": {"on_each_member's_sign": {"agree": 2, "disagree": 0}, "on_each_pair's_order": {"agree": 1, "disagree": 0}, "mean_difference": -0.11, "mean_absolute_difference_as_percent_of_the_mean_size": 37.9, "mean_absolute_difference_in_changes_between_members_as_percent_of_their_mean_size": 133.3}, "ωB97M-V against RPA+rSE": {"on_each_member's_sign": {"agree": 2, "disagree": 0}, "on_each_pair's_order": {"agree": 0, "disagree": 0, "too_close_to_tell": 1}, "mean_difference": -0.015, "mean_absolute_difference_as_percent_of_the_mean_size": 5.2, "mean_absolute_difference_in_changes_between_members_as_percent_of_their_mean_size": 50.0}}}]}